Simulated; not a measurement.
{"series": "Thermal ALD from RuO4 and NH3", "what_changes": "the film or its face", "about": "These values are gathered from the members' own records, and the series may have further members that aren't given here. A pair of members is compared in the methods that have both. The methods disagree on it if two put it in opposite orders, each by more than any stated margin, and it's otherwise too close to tell if one is within that margin. Signs are counted likewise. A percentage is null where the mean size is within the margin. Agreement between methods doesn't show that they're right.", "quantities": [{"quantity": "the lowest temperature at which the film grows, limited or not, in K", "methods_and_checks": ["Our own mean-field simulations of thermal ALD on one face of the film, every 25 °C from 50 to 650 °C, with rate constants from plane-wave DFT: rev-vdW-DF2's structures and vibrations, and each functional's single points. Doses are 10 Pa of the precursor for 2 s and 100 Pa of each co-reactant for 10 s. optB88-vdW is close kin to rev-vdW-DF2, and RPBE has no dispersion, which can give a molecule a false barrier to landing. The model has only the film's own surface and buries free carbon only where a quantity says so, so it can miss the decomposition that ends a real window. It assumes that by-products never return, so that an uphill cycle can run, that a dose of Si or B limits itself, and that just one layer of a compound film can react in a cycle, and mixes freely. It also assumes that H and a co-reactant's own species don't crowd the precursor's, though in DFT's layers they do. Many windows rest on that, so a note gives rev-vdW-DF2's value with shared crowding where it differs. Each cycle has its own list of steps, whose choice can change a carbon-bearing precursor's growth hundreds of times, and decide whether there is any. A full layer can jam, since a step's products need their whole size in it, which can give a false lack of growth. Growth can be very sensitive to those sizes: making one residue 7% smaller cut one cycle's a hundredfold, and giving fragments that differ only in H their own sizes, in place of one, moved some onsets by over 200 K, in several functionals alike. Growth counts as the film's where it's near its composition, the precursor doesn't go on depositing with its residues, and no one foreign solid stays favoured, with over one atom a nm² of its foreign elements on the face, through all the doses (in unlimited growth, the precursor's) of the last cycle, or of most of the last ones where they swing. One usually is after some dose, so a real film may be impure. Growth doesn't count as self-limited where a longer dose of the precursor, or of a co-reactant with Al or Zn, was found to raise the deposit steeply, to several layers. All four functionals put every checked deposition from a halide, a carbonyl or RuO4 too far uphill, by about half of its enthalpy's mean size, so a lack of growth, or etching, may be false even where they agree. This model missed our pass mark against published processes (70% of each outcome right, and temperatures within 50 K, better than guessing their median and 75% in order). So did an earlier version, whose cases guided its changes. It ran at its own doses, on flat faces, and is fitted to no case, but wasn't built blind to any. Growth counted, self-limited or not, at any temperature that the paper tried, unless one foreign solid stayed favoured. The figures are rev-vdW-DF2's. Its new cases are too few for a pass. Of 6 processes that grew the metal, it grew it in 3, but all of those are just old cases with one more dose. In 6 that grew an oxide or a nitride, it grew no metal, but nothing else either. For 7 precursors, its temperatures of decomposition were a mean 219 K from the published ones (42% of the absolute temperature; +162 K with its sign), or 120 K (23%; +40 K) if their carbon can become graphite, against 85 K for guessing their median. Many of the published ones are only upper bounds, and one is disputed. On the old cases, which are no test of the changes, it grew the metal in 19 of the 24 that did (RPBE in 4, and rev-vdW-DF2 in 2 if every adsorbate crowds every other), and wrongly in 3 of the 11 that didn't. It was off by 78 K (16%; +58 K) in 18 lowest reported temperatures of growth, against 47 K for guessing, and by 267 K (50%; +255 K) in 8 of decomposition, or 126 K (24%; +37 K) with graphite, against 86 K. Temperatures outside 50 to 650 °C count as those ends, and without graphite 9 of the 15 precursors didn't decompose below 650 °C. Most of the processes that grew the metal burn the ligands of Ru, Rh or Ir, and none confirms the model's growth from a chloride, or of a silicide or an aluminide. The model also missed our pass mark on published processes for Co, Cu, Ni, Pt, W and four nitrides, with no silicide or aluminide among them. They were listed beforehand, but the model was then changed after runs on closely related cycles, and a few weren't calculated. In rev-vdW-DF2 it grew the metal in 13 of 15 that did (7 if every adsorbate crowds every other, and 4 in RPBE), though two of those were only a Cu precursor's own decomposition. The count stayed at 13 until more of nitrogen's steps were added, which made it 14, but that came after these results had been seen, so the gain is no test. It grew the metal in just 2 of 12 more that had been set aside as poorer tests. It grew a conducting nitride in 2 of 10 that did, and only from 450 °C. Of 28 that gave an oxide, another nitride or nothing, it wrongly grew the conductor in 11 (4 with that crowding), and nothing in 14. With O₂ or O₃ as the only co-reactant, all 12 processes of Co, Cu, Ni and W really gave oxides, but it gave the metal in 7. It was off by a mean 122 K (23% of the absolute temperature; +89 K with its sign) in 11 lowest reported temperatures of growth, most of all on the nitrides, against 79 K for guessing their median. In 11 temperatures of decomposition, many only bounds and none on Cu or Ni, it was off by 264 K (51%; +264 K), or 135 K (26%; +84 K) with graphite, against 66 K. Those figures count as 650 °C the 2 that didn't grow below that, and the 7 that didn't decompose (1 with graphite)."], "members": [{"member": "Ru(0001)", "note": "None up to 923 K in RPBE. With shared crowding, 823 K. The cycles already deposit from 648 K in r²SCAN+rVV10 (solid RuO2) and 623 K in optB88-vdW (solid RuO2), and only the favouring of that solid keeps this from counting. How much of it would form wasn't calculated. At 375 °C rev-vdW-DF2 favours solid RuO2 after RuO4, by 0.19 eV an atom. The model keeps such atoms on top, for another dose to remove, so a real film may be less pure, or that solid. RuO3 leaves as fast as its vapour pressure in the model allows at 425 to 650 °C in rev-vdW-DF2; 625 to 650 °C in r²SCAN+rVV10; 450 to 650 °C in optB88-vdW. That rate is an upper bound, and the pressure can be several powers of ten off, so any etching, onset or end of growth there is unsure. Up to 400 °C the film is etched as RuO3 in only some functionals (375 to 400 °C in RPBE), so that may be their error. At 375 °C that gas's vapour pressure is about 1e-7 Pa in rev-vdW-DF2, 1e-12 Pa in r²SCAN+rVV10, 1e-7 Pa in optB88-vdW and 1e4 Pa in RPBE.", "rev-vdW-DF2": 623.0, "r²SCAN+rVV10": 698.0, "optB88-vdW": 673.0}, {"member": "Ru(10-11)", "note": "None up to 923 K in RPBE. In RPBE it may lie at a temperature above 673 K whose equations couldn't be integrated. With shared crowding, none. At 350 °C rev-vdW-DF2 favours solid RuO2 after RuO4, by 0.36 eV an atom. The model keeps such atoms on top, for another dose to remove, so a real film may be less pure, or that solid. RuO3 leaves as fast as its vapour pressure in the model allows at 425 to 650 °C in rev-vdW-DF2; 625 to 650 °C in r²SCAN+rVV10; 450 to 650 °C in optB88-vdW. That rate is an upper bound, and the pressure can be several powers of ten off, so any etching, onset or end of growth there is unsure. Up to 400 °C the film is etched as RuO3 in only some functionals (300 to 400 °C in RPBE), so that may be their error. At 300 °C that gas's vapour pressure is about 1e-9 Pa in rev-vdW-DF2, 1e-15 Pa in r²SCAN+rVV10, 1e-10 Pa in optB88-vdW and 1e3 Pa in RPBE. In rev-vdW-DF2 at 50 to 275 °C the cycles leave over 1.5 units of adsorbed oxide on each nm². It's crowded by its footprint, a rough rule on which the growth can depend strongly.", "rev-vdW-DF2": 573.0, "r²SCAN+rVV10": 673.0, "optB88-vdW": 548.0}, {"member": "Ru(10-15)", "note": "None up to 923 K in RPBE. With shared crowding, none. The cycles already deposit from 498 K in r²SCAN+rVV10 (solid RuO2), and only the favouring of that solid keeps this from counting. How much of it would form wasn't calculated. At 300 °C rev-vdW-DF2 favours solid RuO2 after RuO4, by 0.37 eV an atom. The model keeps such atoms on top, for another dose to remove, so a real film may be less pure, or that solid. In the model all sites are alike, and each fragment and top has the best place that was found, so on this face every site can act as the step's edge, and the terraces have no paths of their own. RuO3 leaves as fast as its vapour pressure in the model allows at 425 to 650 °C in rev-vdW-DF2; 625 to 650 °C in r²SCAN+rVV10; 450 to 650 °C in optB88-vdW. That rate is an upper bound, and the pressure can be several powers of ten off, so any etching, onset or end of growth there is unsure. In rev-vdW-DF2 at 50 to 175 °C the cycles leave over 1.5 units of adsorbed oxide on each nm². It's crowded by its footprint, a rough rule on which the growth can depend strongly.", "r²SCAN+rVV10": 523.0, "optB88-vdW": 498.0}]}, {"quantity": "the lowest temperature at which the precursor by itself goes on depositing its metal, or a carbide, nitride, oxide or phosphide of it, in K", "methods_and_checks": ["Our own mean-field simulations of thermal ALD on one face of the film, every 25 °C from 50 to 650 °C, with rate constants from plane-wave DFT: rev-vdW-DF2's structures and vibrations, and each functional's single points. Doses are 10 Pa of the precursor for 2 s and 100 Pa of each co-reactant for 10 s. optB88-vdW is close kin to rev-vdW-DF2, and RPBE has no dispersion, which can give a molecule a false barrier to landing. The model has only the film's own surface and buries free carbon only where a quantity says so, so it can miss the decomposition that ends a real window. It assumes that by-products never return, so that an uphill cycle can run, that a dose of Si or B limits itself, and that just one layer of a compound film can react in a cycle, and mixes freely. It also assumes that H and a co-reactant's own species don't crowd the precursor's, though in DFT's layers they do. Many windows rest on that, so a note gives rev-vdW-DF2's value with shared crowding where it differs. Each cycle has its own list of steps, whose choice can change a carbon-bearing precursor's growth hundreds of times, and decide whether there is any. A full layer can jam, since a step's products need their whole size in it, which can give a false lack of growth. Growth can be very sensitive to those sizes: making one residue 7% smaller cut one cycle's a hundredfold, and giving fragments that differ only in H their own sizes, in place of one, moved some onsets by over 200 K, in several functionals alike. Growth counts as the film's where it's near its composition, the precursor doesn't go on depositing with its residues, and no one foreign solid stays favoured, with over one atom a nm² of its foreign elements on the face, through all the doses (in unlimited growth, the precursor's) of the last cycle, or of most of the last ones where they swing. One usually is after some dose, so a real film may be impure. Growth doesn't count as self-limited where a longer dose of the precursor, or of a co-reactant with Al or Zn, was found to raise the deposit steeply, to several layers. All four functionals put every checked deposition from a halide, a carbonyl or RuO4 too far uphill, by about half of its enthalpy's mean size, so a lack of growth, or etching, may be false even where they agree. This model missed our pass mark against published processes (70% of each outcome right, and temperatures within 50 K, better than guessing their median and 75% in order). So did an earlier version, whose cases guided its changes. It ran at its own doses, on flat faces, and is fitted to no case, but wasn't built blind to any. Growth counted, self-limited or not, at any temperature that the paper tried, unless one foreign solid stayed favoured. The figures are rev-vdW-DF2's. Its new cases are too few for a pass. Of 6 processes that grew the metal, it grew it in 3, but all of those are just old cases with one more dose. In 6 that grew an oxide or a nitride, it grew no metal, but nothing else either. For 7 precursors, its temperatures of decomposition were a mean 219 K from the published ones (42% of the absolute temperature; +162 K with its sign), or 120 K (23%; +40 K) if their carbon can become graphite, against 85 K for guessing their median. Many of the published ones are only upper bounds, and one is disputed. On the old cases, which are no test of the changes, it grew the metal in 19 of the 24 that did (RPBE in 4, and rev-vdW-DF2 in 2 if every adsorbate crowds every other), and wrongly in 3 of the 11 that didn't. It was off by 78 K (16%; +58 K) in 18 lowest reported temperatures of growth, against 47 K for guessing, and by 267 K (50%; +255 K) in 8 of decomposition, or 126 K (24%; +37 K) with graphite, against 86 K. Temperatures outside 50 to 650 °C count as those ends, and without graphite 9 of the 15 precursors didn't decompose below 650 °C. Most of the processes that grew the metal burn the ligands of Ru, Rh or Ir, and none confirms the model's growth from a chloride, or of a silicide or an aluminide. The model also missed our pass mark on published processes for Co, Cu, Ni, Pt, W and four nitrides, with no silicide or aluminide among them. They were listed beforehand, but the model was then changed after runs on closely related cycles, and a few weren't calculated. In rev-vdW-DF2 it grew the metal in 13 of 15 that did (7 if every adsorbate crowds every other, and 4 in RPBE), though two of those were only a Cu precursor's own decomposition. The count stayed at 13 until more of nitrogen's steps were added, which made it 14, but that came after these results had been seen, so the gain is no test. It grew the metal in just 2 of 12 more that had been set aside as poorer tests. It grew a conducting nitride in 2 of 10 that did, and only from 450 °C. Of 28 that gave an oxide, another nitride or nothing, it wrongly grew the conductor in 11 (4 with that crowding), and nothing in 14. With O₂ or O₃ as the only co-reactant, all 12 processes of Co, Cu, Ni and W really gave oxides, but it gave the metal in 7. It was off by a mean 122 K (23% of the absolute temperature; +89 K with its sign) in 11 lowest reported temperatures of growth, most of all on the nitrides, against 79 K for guessing their median. In 11 temperatures of decomposition, many only bounds and none on Cu or Ni, it was off by 264 K (51%; +264 K), or 135 K (26%; +84 K) with graphite, against 66 K. Those figures count as 650 °C the 2 that didn't grow below that, and the 7 that didn't decompose (1 with graphite)."], "members": [{"member": "Ru(0001)", "note": "None up to 923 K in rev-vdW-DF2 and RPBE. RuO3 leaves as fast as its vapour pressure in the model allows at 425 to 650 °C in rev-vdW-DF2; 625 to 650 °C in r²SCAN+rVV10; 450 to 650 °C in optB88-vdW. That rate is an upper bound, and the pressure can be several powers of ten off, so any etching, onset or end of growth there is unsure.", "r²SCAN+rVV10": 823.0, "optB88-vdW": 898.0}, {"member": "Ru(10-11)", "note": "None up to 923 K in RPBE. In RPBE it may lie at a temperature above 673 K whose equations couldn't be integrated. RuO3 leaves as fast as its vapour pressure in the model allows at 425 to 650 °C in rev-vdW-DF2; 625 to 650 °C in r²SCAN+rVV10; 450 to 650 °C in optB88-vdW. That rate is an upper bound, and the pressure can be several powers of ten off, so any etching, onset or end of growth there is unsure. In rev-vdW-DF2 at 50 to 275 °C the cycles leave over 1.5 units of adsorbed oxide on each nm². It's crowded by its footprint, a rough rule on which the growth can depend strongly.", "rev-vdW-DF2": 673.0, "r²SCAN+rVV10": 698.0, "optB88-vdW": 673.0}, {"member": "Ru(10-15)", "note": "None up to 923 K in RPBE. In the model all sites are alike, and each fragment and top has the best place that was found, so on this face every site can act as the step's edge, and the terraces have no paths of their own. RuO3 leaves as fast as its vapour pressure in the model allows at 425 to 650 °C in rev-vdW-DF2; 625 to 650 °C in r²SCAN+rVV10; 450 to 650 °C in optB88-vdW. That rate is an upper bound, and the pressure can be several powers of ten off, so any etching, onset or end of growth there is unsure. In rev-vdW-DF2 at 50 to 175 °C the cycles leave over 1.5 units of adsorbed oxide on each nm². It's crowded by its footprint, a rough rule on which the growth can depend strongly.", "rev-vdW-DF2": 648.0, "r²SCAN+rVV10": 698.0, "optB88-vdW": 648.0}], "agreement": {"margin": 25.0, "all methods": {"on_each_member's_sign": {"agree": 3, "disagree": 0}, "on_each_pair's_order": {"agree": 2, "disagree": 0, "too_close_to_tell": 1}}, "optB88-vdW against r²SCAN+rVV10": {"on_each_member's_sign": {"agree": 3, "disagree": 0}, "on_each_pair's_order": {"agree": 2, "disagree": 0, "too_close_to_tell": 1}, "mean_difference": 0.0, "mean_absolute_difference_as_percent_of_the_mean_size": 6.8, "mean_absolute_difference_in_changes_between_members_as_percent_of_their_mean_size": 100.0}, "rev-vdW-DF2 against r²SCAN+rVV10": {"on_each_member's_sign": {"agree": 2, "disagree": 0}, "on_each_pair's_order": {"agree": 0, "disagree": 0, "too_close_to_tell": 1}, "mean_difference": -37.5, "mean_absolute_difference_as_percent_of_the_mean_size": 5.4, "mean_absolute_difference_in_changes_between_members_as_percent_of_their_mean_size": null}}}, {"quantity": "the width of the film's window of self-limited growth up to 400 °C, in K (25 for each temperature in it)", "methods_and_checks": ["Our own mean-field simulations of thermal ALD on one face of the film, every 25 °C from 50 to 650 °C, with rate constants from plane-wave DFT: rev-vdW-DF2's structures and vibrations, and each functional's single points. Doses are 10 Pa of the precursor for 2 s and 100 Pa of each co-reactant for 10 s. optB88-vdW is close kin to rev-vdW-DF2, and RPBE has no dispersion, which can give a molecule a false barrier to landing. The model has only the film's own surface and buries free carbon only where a quantity says so, so it can miss the decomposition that ends a real window. It assumes that by-products never return, so that an uphill cycle can run, that a dose of Si or B limits itself, and that just one layer of a compound film can react in a cycle, and mixes freely. It also assumes that H and a co-reactant's own species don't crowd the precursor's, though in DFT's layers they do. Many windows rest on that, so a note gives rev-vdW-DF2's value with shared crowding where it differs. Each cycle has its own list of steps, whose choice can change a carbon-bearing precursor's growth hundreds of times, and decide whether there is any. A full layer can jam, since a step's products need their whole size in it, which can give a false lack of growth. Growth can be very sensitive to those sizes: making one residue 7% smaller cut one cycle's a hundredfold, and giving fragments that differ only in H their own sizes, in place of one, moved some onsets by over 200 K, in several functionals alike. Growth counts as the film's where it's near its composition, the precursor doesn't go on depositing with its residues, and no one foreign solid stays favoured, with over one atom a nm² of its foreign elements on the face, through all the doses (in unlimited growth, the precursor's) of the last cycle, or of most of the last ones where they swing. One usually is after some dose, so a real film may be impure. Growth doesn't count as self-limited where a longer dose of the precursor, or of a co-reactant with Al or Zn, was found to raise the deposit steeply, to several layers. All four functionals put every checked deposition from a halide, a carbonyl or RuO4 too far uphill, by about half of its enthalpy's mean size, so a lack of growth, or etching, may be false even where they agree. This model missed our pass mark against published processes (70% of each outcome right, and temperatures within 50 K, better than guessing their median and 75% in order). So did an earlier version, whose cases guided its changes. It ran at its own doses, on flat faces, and is fitted to no case, but wasn't built blind to any. Growth counted, self-limited or not, at any temperature that the paper tried, unless one foreign solid stayed favoured. The figures are rev-vdW-DF2's. Its new cases are too few for a pass. Of 6 processes that grew the metal, it grew it in 3, but all of those are just old cases with one more dose. In 6 that grew an oxide or a nitride, it grew no metal, but nothing else either. For 7 precursors, its temperatures of decomposition were a mean 219 K from the published ones (42% of the absolute temperature; +162 K with its sign), or 120 K (23%; +40 K) if their carbon can become graphite, against 85 K for guessing their median. Many of the published ones are only upper bounds, and one is disputed. On the old cases, which are no test of the changes, it grew the metal in 19 of the 24 that did (RPBE in 4, and rev-vdW-DF2 in 2 if every adsorbate crowds every other), and wrongly in 3 of the 11 that didn't. It was off by 78 K (16%; +58 K) in 18 lowest reported temperatures of growth, against 47 K for guessing, and by 267 K (50%; +255 K) in 8 of decomposition, or 126 K (24%; +37 K) with graphite, against 86 K. Temperatures outside 50 to 650 °C count as those ends, and without graphite 9 of the 15 precursors didn't decompose below 650 °C. Most of the processes that grew the metal burn the ligands of Ru, Rh or Ir, and none confirms the model's growth from a chloride, or of a silicide or an aluminide. The model also missed our pass mark on published processes for Co, Cu, Ni, Pt, W and four nitrides, with no silicide or aluminide among them. They were listed beforehand, but the model was then changed after runs on closely related cycles, and a few weren't calculated. In rev-vdW-DF2 it grew the metal in 13 of 15 that did (7 if every adsorbate crowds every other, and 4 in RPBE), though two of those were only a Cu precursor's own decomposition. The count stayed at 13 until more of nitrogen's steps were added, which made it 14, but that came after these results had been seen, so the gain is no test. It grew the metal in just 2 of 12 more that had been set aside as poorer tests. It grew a conducting nitride in 2 of 10 that did, and only from 450 °C. Of 28 that gave an oxide, another nitride or nothing, it wrongly grew the conductor in 11 (4 with that crowding), and nothing in 14. With O₂ or O₃ as the only co-reactant, all 12 processes of Co, Cu, Ni and W really gave oxides, but it gave the metal in 7. It was off by a mean 122 K (23% of the absolute temperature; +89 K with its sign) in 11 lowest reported temperatures of growth, most of all on the nitrides, against 79 K for guessing their median. In 11 temperatures of decomposition, many only bounds and none on Cu or Ni, it was off by 264 K (51%; +264 K), or 135 K (26%; +84 K) with graphite, against 66 K. Those figures count as 650 °C the 2 that didn't grow below that, and the 7 that didn't decompose (1 with graphite)."], "members": [{"member": "Ru(0001)", "note": "With shared crowding, 0 K. At 375 °C rev-vdW-DF2 favours solid RuO2 after RuO4, by 0.19 eV an atom. The model keeps such atoms on top, for another dose to remove, so a real film may be less pure, or that solid. RuO3 leaves as fast as its vapour pressure in the model allows at 425 to 650 °C in rev-vdW-DF2; 625 to 650 °C in r²SCAN+rVV10; 450 to 650 °C in optB88-vdW. That rate is an upper bound, and the pressure can be several powers of ten off, so any etching, onset or end of growth there is unsure. Up to 400 °C the film is etched as RuO3 in only some functionals (375 to 400 °C in RPBE), so that may be their error. At 375 °C that gas's vapour pressure is about 1e-7 Pa in rev-vdW-DF2, 1e-12 Pa in r²SCAN+rVV10, 1e-7 Pa in optB88-vdW and 1e4 Pa in RPBE.", "rev-vdW-DF2": 75.0, "r²SCAN+rVV10": 0.0, "optB88-vdW": 25.0, "RPBE": 0.0}, {"member": "Ru(10-11)", "note": "With shared crowding, 0 K. At 350 °C rev-vdW-DF2 favours solid RuO2 after RuO4, by 0.36 eV an atom. The model keeps such atoms on top, for another dose to remove, so a real film may be less pure, or that solid. RuO3 leaves as fast as its vapour pressure in the model allows at 425 to 650 °C in rev-vdW-DF2; 625 to 650 °C in r²SCAN+rVV10; 450 to 650 °C in optB88-vdW. That rate is an upper bound, and the pressure can be several powers of ten off, so any etching, onset or end of growth there is unsure. Up to 400 °C the film is etched as RuO3 in only some functionals (300 to 400 °C in RPBE), so that may be their error. At 300 °C that gas's vapour pressure is about 1e-9 Pa in rev-vdW-DF2, 1e-15 Pa in r²SCAN+rVV10, 1e-10 Pa in optB88-vdW and 1e3 Pa in RPBE. In rev-vdW-DF2 at 50 to 275 °C the cycles leave over 1.5 units of adsorbed oxide on each nm². It's crowded by its footprint, a rough rule on which the growth can depend strongly.", "rev-vdW-DF2": 100.0, "r²SCAN+rVV10": 25.0, "optB88-vdW": 150.0, "RPBE": 0.0}, {"member": "Ru(10-15)", "note": "With shared crowding, 0 K. At 300 °C rev-vdW-DF2 favours solid RuO2 after RuO4, by 0.37 eV an atom. The model keeps such atoms on top, for another dose to remove, so a real film may be less pure, or that solid. In the model all sites are alike, and each fragment and top has the best place that was found, so on this face every site can act as the step's edge, and the terraces have no paths of their own. RuO3 leaves as fast as its vapour pressure in the model allows at 425 to 650 °C in rev-vdW-DF2; 625 to 650 °C in r²SCAN+rVV10; 450 to 650 °C in optB88-vdW. That rate is an upper bound, and the pressure can be several powers of ten off, so any etching, onset or end of growth there is unsure. In rev-vdW-DF2 at 50 to 175 °C the cycles leave over 1.5 units of adsorbed oxide on each nm². It's crowded by its footprint, a rough rule on which the growth can depend strongly.", "r²SCAN+rVV10": 175.0, "optB88-vdW": 175.0, "RPBE": 0.0}]}]}